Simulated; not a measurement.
{"material": "P4/nmm BaZrN₂(001) on Im-3 IrP₃(100)", "family": "junctions of semiconductors and insulators", "design": {"substrate": "IrP3", "film": "BaZrN2", "fit": 1}, "method": "One abrupt interface between two stoichiometric slabs in vacuum, at 0 K, with the film strained to the substrate. Indices are on the axes of each space group's standard setting. Each crystal was relaxed beforehand in r²SCAN+rVV10 in VASP. The learned potential PET-MAD ranked its faces and endings, and with D3 chose the arrangement, and but for magnetic metals and some other magnets set the film's thinning and inner displacements and each slab's far face, which DFT holds as they are. r²SCAN+rVV10 in our DFT code (PAW, 480 eV, dipole correction) relaxed up to 6 Å on each side of the interface, and the same atoms of each slab alone, for up to three pairs of endings. The values are those of the pair with the highest work of separation less the cost of its two cuts, which is the potential's less what the bare slabs gain in DFT. Band edges are those of the unstrained bulk crystals in HSE06, plus any spin–orbit shift from r²SCAN in VASP, lined up by the atoms' potentials in each slab's middle, and followed to the interface along any field there.", "check_against_measurements": {"summary": "The valence offsets were compared with published measurements on 103 pairs, whatever face was measured, and the conduction offsets on 40, many of them derived from measured gaps. They were 0.91 and 0.93 eV off (root mean square). Half of the valence offsets were within 0.38 eV, but 19 missed by over 1 eV, and the worst by 3.9 eV. Sorted afterwards, those with a face that is said to be made neutral by a partly filled plane, or with a warning of a field, did no better than predicting no change, and those with a gap of over 6 eV were about 1.2 eV off. The work and the dipole are unchecked. About a fifth of the library was added after this comparison: most of its magnets, ordered alloys and semimetals, every crystal of over 24 atoms, and those with Pr, Nd or a noble gas.", "properties": {"valence offset": {"bar": "missed, with a mean error in a change of 0.92 eV, against a bar of 0.35 and 1.76 for predicting no change", "least_change_taken_as_resolved": "0.95 eV"}, "conduction offset": {"bar": "missed, with a mean error in a change of 0.70 eV, against a bar of 0.35 and 1.42 for predicting no change", "least_change_taken_as_resolved": "0.95 eV"}}}, "warnings": ["Nothing tests how far the two crystals would react in time, or whether this interface could be grown. Other faces, endings or oxygen contents can give very different values."], "caution": "Some of these results are doubtful; see the notes after them.", "substrate": {"formula": "IrP3", "space_group": "Im-3", "lattice_lengths_A": [8.019, 8.019, 8.019], "face": "(100)", "cells_in_the_ending": 1, "outer_planes_before_relaxing": "P₂, P₄ at 1.1 Å, Ir₄ at 2.0 Å, P₄ at 2.9 Å (the cut goes through a plane of P₄, and leaves it partly filled, with P₂)", "on_the_relaxed_bare_face": "each element's outermost atom lies at a depth of 0.0 Å for P and 1.4 Å for Ir", "hse06_gap_eV": 0.7, "r2scan_rvv10_gap_without_spin_orbit_coupling_eV": 0.28, "spin_orbit_coupling_included": true, "bare_ionisation_energy_eV": 4.96, "bare_electron_affinity_eV": 4.26}, "film": {"formula": "BaZrN2", "space_group": "P4/nmm", "lattice_lengths_A": [4.163, 4.163, 8.362], "face": "(001)", "cells_in_the_ending": 1, "outer_planes_before_relaxing": "BaN, Zr at 2.2 Å, N₂ at 2.9 Å", "on_the_relaxed_bare_face": "each element's outermost atom lies at a depth of 0.0 Å for Ba, 0.4 Å for N and 2.4 Å for Zr", "note": "The lattice lengths are the unstrained crystal's, and the bare levels the strained film's.", "hse06_gap_eV": 1.98, "r2scan_rvv10_gap_without_spin_orbit_coupling_eV": 1.43, "spin_orbit_coupling_included": true, "bare_ionisation_energy_eV": 2.19, "bare_electron_affinity_eV": 0.21}, "fit": "4 cells of BaZrN₂(001) on 1 of IrP₃(100), with [010] along [001], in 64.3 Å² and 192 atoms; the film is strained by −3.7% and −3.7% in the plane and +4.7% along its normal", "values": {"valence_offset_eV": -0.81, "conduction_offset_eV": 0.48, "work_of_separation_J_per_m2": 1.0, "shortest_distance_across_A": 3.26, "interface_dipole_eV": -3.58, "alignment": "straddling (type I), with the lower conduction edge in IrP₃ and the higher valence edge in IrP₃"}, "standard_errors": {}, "definitions": {"valence_offset_eV": "The film's valence edge less the substrate's.", "conduction_offset_eV": "The film's conduction edge less the substrate's.", "work_of_separation_J_per_m2": "The energy to part the interface into two relaxed slabs, with the film still strained.", "shortest_distance_across_A": "The shortest distance between an atom of the substrate and one of the film.", "interface_dipole_eV": "How far joining raises the film's levels against the substrate's, from where a common vacuum level puts them."}, "search": ["the learned potential PET-MAD, with D3's dispersion, relaxed 32 placings, and has a work of separation of 1.25 J/m² for this one", "IrP₃ ends, before relaxing and in one cell of its face, in P₂, P₄ at 1.1 Å, Ir₄ at 2.0 Å, P₄ at 2.9 Å (the cut goes through a plane of P₄, and leaves it partly filled, with P₂)", "BaZrN₂ ends, before relaxing and in one cell of its face, in BaN, Zr at 2.2 Å, N₂ at 2.9 Å"], "other_endings": [], "bonding": "shortest distance across 3.26 Å (Ba–P, the film's atom first); contacts within 1.17 times their covalent radii and 0.7 Å of both atoms' shortest: Ba–P 12.4 per nm² at 3.26–3.66 Å, Ba–Ir 6.2 per nm² at 3.83 Å", "structure": {"cell_A": [[8.019, 0.0, 0.0], [0.0, 8.019, 0.0], [0.0, 0.0, 64.0]], "symbols": "P P P P P P Ir Ir Ir Ir P P P P P P P P P P P P Ir Ir Ir Ir P P P P P P P P P P P P Ir Ir Ir Ir P P P P P P P P P P P P Ir Ir Ir Ir P P P P P P P P P P P P Ir Ir Ir Ir P P P P P P P P P P P P Ir Ir Ir Ir P P P P P P Ba N Zr N N Zr N Ba Ba N Zr N N Zr N Ba Ba N Zr N N Zr N Ba Ba N Zr N N Zr N Ba Ba N Zr N N Zr N Ba Ba N Zr N N Zr N Ba Ba N Zr N N Zr N Ba Ba N Zr N N Zr N Ba Ba N Zr N N Zr N Ba Ba N Zr N N Zr N Ba Ba N Zr N N Zr N Ba Ba N Zr N N Zr N Ba", "substrate_atoms": 96, "positions_from_the_learned_potential_A": [[8.01, 2.87, 7.28], [8.02, 5.14, 7.28], [2.93, 0.0, 7.94], [5.08, 0.0, 7.94], [4.0, 5.03, 8.19], [4.0, 2.99, 8.19], [1.95, 6.0, 8.71], [6.06, 2.01, 8.72], [6.06, 6.01, 8.72], [1.95, 2.02, 8.71], [8.02, 6.93, 9.55], [8.02, 1.09, 9.55], [1.13, 4.01, 9.58], [6.88, 4.01, 9.58], [2.89, 6.84, 10.66], [5.13, 1.18, 10.66], [5.13, 6.84, 10.66], [2.88, 1.18, 10.66], [6.85, 4.01, 11.81], [1.17, 4.01, 11.81], [0.0, 1.12, 11.87], [0.0, 6.91, 11.87], [6.01, 2.0, 12.68], [2.0, 6.01, 12.68], [2.0, 2.0, 12.68], [6.01, 6.01, 12.68], [4.01, 2.89, 13.51], [4.01, 5.12, 13.51], [5.18, 0.0, 13.57], [2.84, 0.0, 13.57], [6.9, 2.84, 14.68], [1.12, 5.18, 14.68], [1.12, 2.84, 14.68], [6.9, 5.18, 14.68], [2.84, 0.0, 15.8], [5.18, 0.0, 15.8], [4.01, 5.12, 15.85], [4.01, 2.89, 15.85], [2.0, 6.01, 16.69], [6.01, 2.0, 16.69], [6.01, 6.01, 16.69], [2.0, 2.0, 16.69], [0.0, 6.9, 17.52], [0.0, 1.12, 17.52], [1.17, 4.01, 17.58], [6.85, 4.01, 17.58], [2.89, 6.85, 18.69], [5.12, 1.17, 18.69], [5.12, 6.85, 18.69], [2.89, 1.17, 18.69], [6.85, 4.01, 19.81], [1.17, 4.01, 19.81], [0.0, 1.12, 19.86], [0.0, 6.9, 19.86], [6.01, 2.0, 20.7], [2.0, 6.01, 20.7], [2.0, 2.0, 20.7], [6.01, 6.01, 20.7], [4.01, 2.89, 21.53], [4.01, 5.12, 21.53], [5.18, 0.0, 21.59], [2.84, 0.0, 21.59], [6.9, 2.84, 22.7], [1.12, 5.18, 22.7], [1.12, 2.84, 22.7], [6.9, 5.18, 22.7], [2.84, 0.0, 23.82], [5.18, 0.0, 23.82], [4.01, 5.12, 23.87], [4.01, 2.89, 23.87], [2.0, 6.01, 24.71], [6.01, 2.0, 24.71], [6.01, 6.01, 24.71], [2.0, 2.0, 24.71], [8.02, 6.9, 25.5], [0.0, 1.12, 25.5], [1.17, 4.01, 25.56], [6.85, 4.01, 25.56], [2.89, 6.85, 26.74], [5.13, 1.17, 26.74], [5.13, 6.85, 26.74], [2.89, 1.17, 26.74], [6.88, 4.01, 27.77], [1.14, 4.01, 27.77], [0.0, 1.09, 27.82], [0.0, 6.93, 27.82], [6.08, 2.02, 28.67], [1.94, 6.0, 28.67], [1.94, 2.02, 28.67], [6.08, 6.0, 28.67], [4.01, 2.98, 29.23], [4.01, 5.05, 29.24], [5.12, 0.0, 29.59], [2.9, 0.0, 29.6], [0.0, 5.15, 30.07], [8.02, 2.88, 30.07], [4.0, 4.0, 56.72], [1.99, 1.99, 56.24], [1.99, 2.0, 54.24], [2.0, 4.0, 53.43], [4.0, 2.0, 53.43], [4.0, 4.0, 52.65], [4.0, 4.0, 50.64], [1.99, 2.0, 50.36], [4.0, 4.01, 47.78], [1.99, 2.0, 47.51], [1.99, 2.0, 45.49], [1.99, 4.0, 44.69], [4.0, 2.0, 44.7], [4.0, 4.0, 43.9], [4.0, 4.0, 41.88], [1.99, 2.0, 41.61], [4.0, 4.01, 39.03], [1.99, 2.0, 38.75], [1.99, 2.0, 36.72], [2.0, 4.0, 35.99], [4.0, 2.0, 35.98], [4.0, 4.0, 35.13], [4.0, 4.0, 33.18], [2.03, 1.97, 32.47], [8.01, 4.0, 56.72], [6.0, 1.99, 56.24], [6.0, 2.0, 54.24], [6.01, 4.0, 53.43], [8.01, 2.0, 53.43], [8.01, 4.0, 52.65], [8.01, 4.0, 50.64], [6.0, 2.0, 50.36], [8.01, 4.01, 47.78], [6.0, 2.0, 47.51], [6.0, 2.0, 45.49], [6.0, 4.0, 44.69], [8.01, 2.0, 44.7], [8.01, 4.0, 43.9], [8.01, 4.0, 41.88], [6.0, 2.0, 41.61], [8.01, 4.01, 39.03], [6.0, 2.0, 38.75], [6.0, 2.0, 36.72], [6.0, 4.0, 35.99], [8.01, 1.99, 35.99], [8.01, 4.0, 35.15], [8.0, 4.01, 33.21], [5.99, 1.96, 32.47], [4.0, 8.01, 56.72], [1.99, 6.0, 56.24], [1.99, 6.01, 54.24], [2.0, 8.01, 53.43], [4.0, 6.01, 53.43], [4.0, 8.01, 52.65], [4.0, 8.01, 50.64], [1.99, 6.01, 50.36], [4.0, 8.02, 47.78], [1.99, 6.01, 47.51], [1.99, 6.01, 45.49], [1.99, 8.01, 44.69], [4.0, 6.01, 44.7], [4.0, 8.01, 43.9], [4.0, 8.01, 41.88], [1.99, 6.01, 41.61], [4.0, 8.02, 39.03], [1.99, 6.01, 38.75], [2.0, 6.01, 36.72], [1.99, 8.01, 35.98], [4.0, 6.0, 35.98], [4.0, 8.01, 35.14], [4.0, 8.02, 33.2], [2.01, 6.03, 32.47], [8.01, 8.01, 56.72], [6.0, 6.0, 56.24], [6.0, 6.01, 54.24], [6.01, 8.01, 53.43], [8.01, 6.01, 53.43], [8.01, 8.01, 52.65], [8.01, 8.01, 50.64], [6.0, 6.01, 50.36], [8.01, 8.02, 47.78], [6.0, 6.01, 47.51], [6.0, 6.01, 45.49], [6.0, 8.01, 44.69], [8.01, 6.01, 44.7], [8.01, 8.01, 43.9], [8.01, 8.01, 41.88], [6.0, 6.01, 41.61], [8.01, 8.02, 39.03], [6.0, 6.01, 38.75], [6.0, 6.01, 36.72], [6.01, 8.01, 35.98], [8.01, 6.01, 35.99], [8.01, 8.01, 35.13], [8.01, 8.02, 33.18], [5.98, 6.02, 32.47]], "relaxed_positions_A": [[8.01, 2.87, 7.28], [8.02, 5.14, 7.28], [2.93, 0.0, 7.94], [5.08, 0.0, 7.94], [4.0, 5.03, 8.19], [4.0, 2.99, 8.19], [1.95, 6.0, 8.71], [6.06, 2.01, 8.72], [6.06, 6.01, 8.72], [1.95, 2.02, 8.71], [8.02, 6.93, 9.55], [8.02, 1.09, 9.55], [1.13, 4.01, 9.58], [6.88, 4.01, 9.58], [2.89, 6.84, 10.66], [5.13, 1.18, 10.66], [5.13, 6.84, 10.66], [2.88, 1.18, 10.66], [6.85, 4.01, 11.81], [1.17, 4.01, 11.81], [0.0, 1.12, 11.87], [0.0, 6.91, 11.87], [6.01, 2.0, 12.68], [2.0, 6.01, 12.68], [2.0, 2.0, 12.68], [6.01, 6.01, 12.68], [4.01, 2.89, 13.51], [4.01, 5.12, 13.51], [5.18, 0.0, 13.57], [2.84, 0.0, 13.57], [6.9, 2.84, 14.68], [1.12, 5.18, 14.68], [1.12, 2.84, 14.68], [6.9, 5.18, 14.68], [2.84, 0.0, 15.8], [5.18, 0.0, 15.8], [4.01, 5.12, 15.85], [4.01, 2.89, 15.85], [2.0, 6.01, 16.69], [6.01, 2.0, 16.69], [6.01, 6.01, 16.69], [2.0, 2.0, 16.69], [0.0, 6.9, 17.52], [0.0, 1.12, 17.52], [1.17, 4.01, 17.58], [6.85, 4.01, 17.58], [2.89, 6.85, 18.69], [5.12, 1.17, 18.69], [5.12, 6.85, 18.69], [2.89, 1.17, 18.69], [6.85, 4.01, 19.81], [1.17, 4.01, 19.81], [0.0, 1.12, 19.86], [0.0, 6.9, 19.86], [6.01, 2.0, 20.7], [2.0, 6.01, 20.7], [2.0, 2.0, 20.7], [6.01, 6.01, 20.7], [4.01, 2.89, 21.53], [4.01, 5.12, 21.53], [5.18, 0.0, 21.59], [2.84, 0.0, 21.59], [6.9, 2.84, 22.7], [1.12, 5.18, 22.7], [1.12, 2.84, 22.7], [6.9, 5.18, 22.7], [2.84, 0.0, 23.82], [5.18, 0.0, 23.82], [4.01, 5.12, 23.87], [4.01, 2.89, 23.87], [2.0, 6.01, 24.71], [6.01, 2.0, 24.71], [6.01, 6.01, 24.71], [2.0, 2.0, 24.71], [8.02, 6.91, 25.51], [-0.0, 1.11, 25.51], [1.17, 4.01, 25.58], [6.85, 4.01, 25.58], [2.89, 6.85, 26.74], [5.13, 1.17, 26.74], [5.13, 6.85, 26.74], [2.89, 1.17, 26.74], [6.88, 4.01, 27.81], [1.14, 4.01, 27.81], [-0.0, 1.1, 27.83], [-0.0, 6.92, 27.83], [6.08, 2.01, 28.7], [1.94, 6.01, 28.7], [1.94, 2.01, 28.7], [6.08, 6.01, 28.69], [4.01, 2.98, 29.29], [4.01, 5.04, 29.29], [5.11, 0.0, 29.58], [2.91, -0.0, 29.58], [-0.0, 5.15, 30.14], [8.02, 2.87, 30.14], [4.01, 4.0, 56.79], [1.99, 1.99, 56.31], [2.0, 1.99, 54.31], [2.0, 4.0, 53.5], [4.0, 1.99, 53.5], [4.0, 4.0, 52.72], [4.0, 4.0, 50.71], [2.0, 2.0, 50.43], [4.0, 4.0, 47.85], [2.0, 2.0, 47.58], [2.0, 2.0, 45.56], [2.0, 4.0, 44.76], [4.0, 2.0, 44.77], [4.0, 4.0, 43.97], [4.0, 4.0, 41.95], [2.0, 2.0, 41.68], [4.0, 4.0, 39.1], [2.0, 2.0, 38.82], [1.99, 2.0, 36.8], [1.99, 4.0, 36.03], [4.0, 2.0, 36.04], [4.0, 4.0, 35.19], [4.0, 4.0, 33.21], [2.04, 1.97, 32.52], [8.02, 4.0, 56.79], [6.0, 1.99, 56.31], [6.01, 1.99, 54.31], [6.01, 4.0, 53.5], [8.01, 1.99, 53.5], [8.01, 4.0, 52.72], [8.01, 4.0, 50.71], [6.01, 2.0, 50.43], [8.01, 4.0, 47.85], [6.01, 2.0, 47.58], [6.01, 2.0, 45.56], [6.01, 4.0, 44.76], [8.01, 2.0, 44.77], [8.01, 4.0, 43.97], [8.01, 4.0, 41.95], [6.01, 2.0, 41.68], [8.01, 4.0, 39.1], [6.01, 2.0, 38.82], [6.01, 2.0, 36.8], [6.01, 4.0, 36.03], [8.01, 2.0, 36.02], [8.01, 4.0, 35.18], [8.01, 4.0, 33.2], [5.97, 1.97, 32.52], [4.01, 8.01, 56.79], [1.99, 6.0, 56.31], [2.0, 6.0, 54.31], [2.0, 8.01, 53.5], [4.0, 6.0, 53.5], [4.0, 8.01, 52.72], [4.0, 8.01, 50.71], [2.0, 6.01, 50.43], [4.0, 8.01, 47.85], [2.0, 6.01, 47.58], [2.0, 6.01, 45.56], [2.0, 8.01, 44.76], [4.0, 6.01, 44.77], [4.0, 8.01, 43.97], [4.0, 8.01, 41.95], [2.0, 6.01, 41.68], [4.0, 8.01, 39.1], [2.0, 6.01, 38.82], [1.99, 6.01, 36.8], [1.99, 8.01, 36.03], [4.0, 6.0, 36.04], [4.0, 8.01, 35.2], [4.0, 8.01, 33.23], [2.04, 6.03, 32.52], [8.02, 8.01, 56.79], [6.0, 6.0, 56.31], [6.01, 6.0, 54.31], [6.01, 8.01, 53.5], [8.01, 6.0, 53.5], [8.01, 8.01, 52.72], [8.01, 8.01, 50.71], [6.01, 6.01, 50.43], [8.01, 8.01, 47.85], [6.01, 6.01, 47.58], [6.01, 6.01, 45.56], [6.01, 8.01, 44.76], [8.01, 6.01, 44.77], [8.01, 8.01, 43.97], [8.01, 8.01, 41.95], [6.01, 6.01, 41.68], [8.01, 8.01, 39.1], [6.01, 6.01, 38.82], [6.01, 6.01, 36.8], [6.01, 8.01, 36.03], [8.01, 6.01, 36.02], [8.01, 8.01, 35.17], [8.01, 8.01, 33.18], [5.97, 6.03, 32.52]], "largest_force_eV_per_A": 0.031}, "notes_on_the_results": {"warnings": ["Alone, the slab of IrP₃ has states deep in its gap, as a face that isn't fully reconstructed does. Its bare levels, the dipole and the work may therefore be far from a real surface's, and so may the line-up where the crystals hardly bond.", "Alone, the slab of BaZrN₂ has states deep in its gap, as a face that isn't fully reconstructed does. Its bare levels, the dipole and the work may therefore be far from a real surface's, and so may the line-up where the crystals hardly bond.", "The joined cell has next to no gap in r²SCAN, so the offsets depend on how the states there are filled.", "The joined cell has rearranged, moving an atom of P in IrP₃ by 1.3 Å, and another search could end elsewhere.", "Alone, the slab of IrP₃ has rearranged, moving an atom of P by 1.3 Å, much as in the joined cell. Its bare levels are that slab's, and the work is measured against it."]}, "run_times": ["structure search with the learned potential PET-MAD and D3 (192 atoms): 462 s on 16 vCPUs (AMD EPYC).", "r²SCAN+rVV10 potentials and edges of a bulk crystal in our DFT code, 2 runs (8 to 16 atoms): 4 to 5 s each on 16 vCPUs (AMD EPYC).", "HSE06 band edges of a bulk crystal in our DFT code, 2 runs (8 to 16 atoms): 12 to 23 s each on 16 vCPUs (AMD EPYC).", "r²SCAN+rVV10 relaxation of a slab in our DFT code, 3 runs (96 to 192 atoms): 96 to 543 s each on 16 vCPUs (AMD EPYC).", "r²SCAN+rVV10 single point of a slab in our DFT code (192 atoms): 393 s on 60 vCPUs (Intel Xeon).", "r²SCAN+rVV10 single point of a slab in our DFT code (96 atoms): 72 s on 16 vCPUs (AMD EPYC).", "r²SCAN+rVV10 single point of a slab in our DFT code (96 atoms): 712 s on 16 vCPUs (Intel Xeon)."]}